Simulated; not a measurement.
{"material": "Pbcn CaB₂O₄(001) on I-42d CuAlTe₂(110)", "family": "junctions of semiconductors and insulators", "design": {"substrate": "CuAlTe2", "film": "CaB2O4", "fit": 1}, "method": "One abrupt interface between two stoichiometric slabs in vacuum, at 0 K, with the film strained to the substrate. Indices are on the axes of each space group's standard setting. Each crystal was relaxed beforehand in r²SCAN+rVV10 in VASP. The learned potential PET-MAD ranked its faces and endings, and with D3 chose the arrangement, and but for magnetic metals and some other magnets set the film's thinning and inner displacements and each slab's far face, which DFT holds as they are. r²SCAN+rVV10 in our DFT code (PAW, 480 eV, dipole correction) relaxed up to 6 Å on each side of the interface, and the same atoms of each slab alone, for up to three pairs of endings. The values are those of the pair with the highest work of separation less the cost of its two cuts, which is the potential's less what the bare slabs gain in DFT. Band edges are those of the unstrained bulk crystals in HSE06, plus any spin–orbit shift from r²SCAN in VASP, lined up by the atoms' potentials in each slab's middle, and followed to the interface along any field there.", "check_against_measurements": {"summary": "The valence offsets were compared with published measurements on 103 pairs, whatever face was measured, and the conduction offsets on 40, many of them derived from measured gaps. They were 0.91 and 0.93 eV off (root mean square). Half of the valence offsets were within 0.38 eV, but 19 missed by over 1 eV, and the worst by 3.9 eV. Sorted afterwards, those with a face that is said to be made neutral by a partly filled plane, or with a warning of a field, did no better than predicting no change, and those with a gap of over 6 eV were about 1.2 eV off. The work and the dipole are unchecked. About a fifth of the library was added after this comparison: most of its magnets, ordered alloys and semimetals, every crystal of over 24 atoms, and those with Pr, Nd or a noble gas.", "properties": {"valence offset": {"bar": "missed, with a mean error in a change of 0.92 eV, against a bar of 0.35 and 1.76 for predicting no change", "least_change_taken_as_resolved": "0.95 eV"}, "conduction offset": {"bar": "missed, with a mean error in a change of 0.70 eV, against a bar of 0.35 and 1.42 for predicting no change", "least_change_taken_as_resolved": "0.95 eV"}}}, "known_limit": "Our DFT code often warns that a k-mesh, which is shifted off Γ, lacks the crystal's symmetry. For 107 bulk crystals with that warning, the HSE06 gaps were within 0.1 eV of VASP's. Its effect on the slabs is untested.", "warnings": ["Only those faces of CaB₂O₄ that have small cells were tried, so it may have one of lower energy.", "Nothing tests how far the two crystals would react in time, or whether this interface could be grown. Other faces, endings or oxygen contents can give very different values."], "caution": "Some of these results are doubtful; see the notes after them.", "substrate": {"formula": "CuAlTe2", "space_group": "I-42d", "lattice_lengths_A": [6.017, 6.017, 11.96], "face": "(110)", "cells_in_the_ending": 1, "outer_planes_before_relaxing": "CuAlTe₂, CuAlTe₂ at 2.2 Å", "on_the_relaxed_bare_face": "each element's outermost atom lies at a depth of 0.0 Å for Te, 1.0 Å for Cu and 1.1 Å for Al", "hse06_gap_eV": 2.11, "r2scan_rvv10_gap_without_spin_orbit_coupling_eV": 1.69, "spin_orbit_coupling_included": true, "bare_ionisation_energy_eV": 5.32, "bare_electron_affinity_eV": 3.21}, "film": {"formula": "CaB2O4", "space_group": "Pbcn", "lattice_lengths_A": [11.622, 4.276, 6.104], "face": "(001)", "cells_in_the_ending": 1, "outer_planes_before_relaxing": "B₂O₂, O₂ at 0.3 Å, Ca₂ at 1.0 Å, B₂O₂ at 1.6 Å", "on_the_relaxed_bare_face": "each element's outermost atom lies at a depth of 0.0 Å for O, 0.0 Å for B and 0.7 Å for Ca", "note": "The lattice lengths are the unstrained crystal's, and the bare levels the strained film's.", "hse06_gap_eV": 7.22, "r2scan_rvv10_gap_without_spin_orbit_coupling_eV": 5.96, "spin_orbit_coupling_included": false, "bare_ionisation_energy_eV": 7.23, "bare_electron_affinity_eV": 0.01}, "fit": "2 cells of CaB₂O₄(001) on 2 of CuAlTe₂(110), with [010] along [1-10], in 101.8 Å² and 240 atoms; the film is strained by +2.9% and −0.5% in the plane and −2.1% along its normal", "values": {"valence_offset_eV": -3.13, "conduction_offset_eV": 1.98, "work_of_separation_J_per_m2": 0.46, "shortest_distance_across_A": 1.76, "interface_dipole_eV": -1.21, "alignment": "straddling (type I), with the lower conduction edge in CuAlTe₂ and the higher valence edge in CuAlTe₂"}, "standard_errors": {}, "definitions": {"valence_offset_eV": "The film's valence edge less the substrate's.", "conduction_offset_eV": "The film's conduction edge less the substrate's.", "work_of_separation_J_per_m2": "The energy to part the interface into two relaxed slabs, with the film still strained.", "shortest_distance_across_A": "The shortest distance between an atom of the substrate and one of the film.", "interface_dipole_eV": "How far joining raises the film's levels against the substrate's, from where a common vacuum level puts them."}, "search": ["the learned potential PET-MAD, with D3's dispersion, relaxed 32 placings, and has a work of separation of 0.49 J/m² for this one", "CuAlTe₂ ends, before relaxing and in one cell of its face, in CuAlTe₂, CuAlTe₂ at 2.2 Å", "CaB₂O₄ ends, before relaxing and in one cell of its face, in B₂O₂, O₂ at 0.3 Å, Ca₂ at 1.0 Å, B₂O₂ at 1.6 Å"], "other_endings": [], "bonding": "shortest distance across 1.76 Å (O–Al, the film's atom first); contacts within 1.17 times their covalent radii and 0.7 Å of both atoms' shortest: O–Al 1.0 per nm² at 1.76 Å, O–Cu 1.0 per nm² at 2.19 Å, Ca–Te 2.0 per nm² at 3.21–3.29 Å", "structure": {"cell_A": [[4.933, 6.934, 0.0], [-9.745, 6.934, 0.0], [0.0, 0.0, 50.4]], "symbols": "Te Cu Al Te Te Cu Al Te Te Cu Al Te Te Cu Al Te Te Cu Al Te Te Cu Al Te Te Cu Al Te Te Cu Al Te Te Cu Al Te Te Cu Al Te Te Cu Al Te Te Cu Al Te Te Cu Al Te Te Cu Al Te Te Cu Al Te Te Cu Al Te Te Cu Al Te Te Cu Al Te O O B B O O Ca Ca O O B B O O O O B B O O Ca Ca O O B B O O O O B B O O Ca Ca O O B B O O O O B B O O Ca Ca O O B B O O O O B B O O Ca Ca O O B B O O O O B B O O Ca Ca O O B B O O O O B B O O Ca Ca O O B B O O O O B B O O Ca Ca O O B B O O O O B B O O Ca Ca O O B B O O O O B B O O Ca Ca O O B B O O O O B B O O Ca Ca O O B B O O O O B B O O Ca Ca O O B B O O", "substrate_atoms": 72, "positions_from_the_learned_potential_A": [[2.34, 6.09, 7.41], [-2.81, 7.24, 8.11], [1.87, 3.65, 8.2], [-0.09, 2.57, 7.06], [-1.19, 6.0, 9.58], [-0.84, 3.4, 9.36], [1.24, 7.01, 9.57], [-5.91, 9.62, 9.6], [0.06, 2.6, 11.66], [-7.25, 10.41, 11.64], [-2.42, 6.9, 11.7], [2.44, 6.05, 11.73], [-6.08, 9.5, 13.78], [1.26, 6.93, 13.82], [-1.2, 3.47, 13.82], [-1.17, 6.1, 13.86], [2.5, 6.1, 15.91], [-2.41, 6.93, 15.94], [-7.28, 10.4, 15.94], [-0.01, 2.57, 15.98], [-1.21, 6.04, 18.03], [-1.2, 3.47, 18.07], [1.26, 6.93, 18.07], [-6.04, 9.56, 18.11], [0.01, 2.65, 20.14], [2.45, 3.5, 20.35], [-2.36, 6.93, 20.25], [2.49, 6.08, 20.22], [-5.89, 9.31, 22.17], [1.32, 6.65, 22.47], [-1.34, 3.46, 22.3], [-1.24, 6.09, 22.47], [2.67, 6.01, 24.56], [-0.3, 0.35, 23.71], [2.11, 4.03, 23.1], [0.17, 2.76, 24.28], [-5.0, 6.09, 7.41], [-0.4, 0.31, 8.11], [-0.53, 10.58, 8.2], [-2.5, 9.5, 7.06], [-3.59, 12.93, 9.58], [-3.25, 10.33, 9.36], [-6.09, 7.01, 9.57], [-3.5, 2.68, 9.6], [-2.35, 9.53, 11.66], [-4.85, 3.47, 11.64], [-4.82, 13.83, 11.7], [-4.9, 6.05, 11.73], [1.26, 9.5, 13.78], [-6.08, 6.93, 13.82], [-3.61, 10.4, 13.82], [-8.51, 6.1, 13.86], [-4.84, 6.1, 15.91], [-9.75, 6.93, 15.94], [0.06, 10.4, 15.94], [-2.41, 9.5, 15.98], [-3.62, 12.97, 18.03], [-3.61, 10.4, 18.07], [-6.08, 6.93, 18.07], [-3.63, 2.63, 18.11], [-2.3, 9.55, 20.12], [0.15, 10.32, 20.31], [-9.7, 6.96, 20.19], [-4.8, 5.97, 20.18], [1.2, 9.37, 22.44], [-5.93, 6.73, 22.33], [-3.53, 10.38, 22.29], [-8.4, 6.07, 22.26], [-5.02, 6.14, 24.6], [-2.57, 6.92, 24.6], [-4.97, 3.59, 24.56], [-2.47, 9.53, 24.49], [-5.06, 6.1, 43.31], [-4.54, 13.57, 43.32], [-5.85, 7.16, 43.33], [-8.21, 6.23, 43.34], [-7.24, 7.24, 43.31], [-2.75, 11.88, 43.3], [0.82, 2.04, 42.61], [-5.49, 3.92, 42.6], [1.23, 8.85, 42.29], [-1.65, 3.07, 42.3], [-2.33, 1.86, 42.06], [-2.16, 4.35, 42.06], [3.32, 7.75, 41.68], [-3.39, 4.68, 41.68], [-8.19, 8.39, 40.53], [-1.35, 11.36, 40.53], [-7.41, 7.32, 40.35], [-2.61, 11.74, 40.35], [-6.03, 7.26, 40.24], [-8.06, 6.09, 40.24], [4.28, 7.17, 39.65], [-4.24, 5.4, 39.65], [-2.4, 2.05, 38.98], [-1.96, 4.35, 38.98], [1.16, 9.05, 38.88], [-1.44, 3.07, 38.88], [0.38, 10.12, 38.72], [-0.18, 2.7, 38.73], [-5.14, 6.03, 37.57], [-4.58, 13.45, 37.57], [-5.91, 7.1, 37.39], [-8.26, 6.14, 37.39], [-7.3, 7.16, 37.28], [-2.79, 11.8, 37.28], [0.68, 2.07, 36.66], [-0.49, 10.74, 36.65], [1.28, 8.89, 36.03], [-1.62, 3.13, 36.04], [-2.27, 1.9, 35.91], [-2.15, 4.41, 35.92], [3.43, 7.76, 35.74], [-3.41, 4.79, 35.74], [-8.19, 8.38, 34.58], [-1.35, 11.37, 34.58], [-7.42, 7.32, 34.41], [-2.61, 11.73, 34.4], [-6.04, 7.25, 34.29], [-8.06, 6.08, 34.28], [4.3, 7.14, 33.67], [-4.27, 5.41, 33.66], [-2.39, 2.05, 33.04], [-1.96, 4.35, 33.04], [1.16, 9.05, 32.92], [-1.44, 3.07, 32.93], [0.38, 10.12, 32.75], [-0.18, 2.7, 32.75], [-5.12, 6.0, 31.55], [-4.57, 13.43, 31.58], [-5.9, 7.08, 31.42], [-8.24, 6.13, 31.4], [-7.28, 7.14, 31.34], [-2.79, 11.78, 31.22], [0.68, 2.02, 30.72], [-0.51, 10.73, 30.65], [1.22, 8.88, 30.07], [-1.7, 3.13, 30.13], [-2.33, 1.89, 30.02], [-2.21, 4.41, 29.94], [3.4, 7.77, 29.9], [-3.46, 4.78, 29.67], [-8.15, 8.26, 28.66], [-1.27, 11.25, 28.36], [-7.38, 7.22, 28.35], [-2.55, 11.64, 28.21], [-6.0, 7.19, 28.24], [-8.0, 5.99, 28.08], [4.26, 7.18, 27.88], [-4.23, 5.5, 27.65], [-2.42, 2.01, 27.03], [-2.03, 4.33, 27.05], [1.19, 8.96, 26.7], [-1.48, 3.05, 27.15], [0.55, 10.01, 26.14], [-0.24, 2.68, 27.39], [-2.59, 9.57, 43.31], [-7.01, 10.1, 43.32], [-3.38, 10.63, 43.33], [-5.75, 9.7, 43.34], [-4.77, 10.71, 43.31], [-5.21, 8.42, 43.3], [3.29, 5.51, 42.61], [-3.02, 7.39, 42.6], [-1.24, 5.39, 42.29], [0.81, 6.54, 42.3], [0.14, 5.33, 42.06], [0.31, 7.82, 42.06], [0.85, 4.28, 41.68], [-0.92, 8.15, 41.68], [-5.72, 11.86, 40.53], [-3.82, 7.89, 40.53], [-4.95, 10.79, 40.35], [-5.08, 8.27, 40.35], [-3.57, 10.73, 40.24], [-5.59, 9.56, 40.24], [1.81, 3.7, 39.65], [-1.78, 8.86, 39.65], [0.07, 5.52, 38.98], [0.51, 7.82, 38.98], [-1.31, 5.58, 38.88], [1.02, 6.53, 38.88], [-2.08, 6.65, 38.72], [2.29, 6.16, 38.73], [-2.67, 9.5, 37.57], [-7.05, 9.98, 37.57], [-3.45, 10.57, 37.39], [-5.79, 9.61, 37.39], [-4.83, 10.62, 37.28], [-5.26, 8.33, 37.28], [3.15, 5.53, 36.66], [-2.95, 7.27, 36.65], [-1.19, 5.42, 36.03], [0.84, 6.6, 36.04], [0.2, 5.37, 35.91], [0.32, 7.88, 35.92], [0.96, 4.29, 35.74], [-0.94, 8.25, 35.74], [-5.73, 11.85, 34.58], [-3.81, 7.9, 34.58], [-4.95, 10.78, 34.41], [-5.08, 8.27, 34.4], [-3.57, 10.72, 34.29], [-5.6, 9.55, 34.28], [1.84, 3.67, 33.67], [-1.8, 8.88, 33.66], [0.07, 5.52, 33.04], [0.51, 7.82, 33.04], [-1.31, 5.58, 32.92], [1.03, 6.54, 32.93], [-2.08, 6.65, 32.75], [2.29, 6.16, 32.75], [-2.65, 9.48, 31.55], [-7.04, 9.97, 31.58], [-3.43, 10.55, 31.39], [-5.77, 9.6, 31.43], [-4.81, 10.61, 31.34], [-5.26, 8.31, 31.3], [3.14, 5.51, 30.71], [-2.98, 7.26, 30.7], [-1.26, 5.42, 30.07], [0.76, 6.59, 30.19], [0.13, 5.35, 30.04], [0.27, 7.86, 29.97], [0.92, 4.29, 29.9], [-0.99, 8.23, 29.69], [-5.6, 11.8, 28.67], [-3.81, 7.84, 28.56], [-4.89, 10.73, 28.37], [-5.08, 8.23, 28.36], [-3.51, 10.63, 28.16], [-5.58, 9.51, 28.23], [1.75, 3.76, 27.87], [-1.88, 8.76, 27.67], [-0.01, 5.52, 27.17], [0.43, 7.84, 27.0], [-1.36, 5.55, 26.92], [0.94, 6.55, 27.25], [-2.11, 6.62, 26.65], [2.16, 6.2, 27.56]], "relaxed_positions_A": [[2.34, 6.09, 7.41], [-2.81, 7.24, 8.11], [1.87, 3.65, 8.2], [-0.09, 2.57, 7.06], [-1.19, 6.0, 9.58], [-0.84, 3.4, 9.36], [1.24, 7.01, 9.57], [-5.91, 9.62, 9.6], [0.06, 2.6, 11.66], [-7.25, 10.41, 11.64], [-2.42, 6.9, 11.7], [2.44, 6.05, 11.73], [-6.08, 9.5, 13.78], [1.26, 6.93, 13.82], [-1.2, 3.47, 13.82], [-1.17, 6.1, 13.86], [2.5, 6.1, 15.91], [-2.41, 6.93, 15.94], [-7.28, 10.4, 15.94], [-0.01, 2.57, 15.98], [-1.21, 6.04, 18.03], [-1.2, 3.47, 18.07], [1.26, 6.93, 18.07], [-6.04, 9.56, 18.11], [-0.0, 2.67, 20.16], [2.45, 3.48, 20.32], [-2.36, 6.93, 20.25], [2.48, 6.06, 20.23], [-5.95, 9.34, 22.22], [1.28, 6.7, 22.46], [-1.36, 3.45, 22.33], [-1.25, 6.09, 22.52], [2.63, 6.09, 24.56], [-0.28, 0.34, 23.76], [2.07, 4.11, 23.07], [0.18, 2.76, 24.3], [-5.0, 6.09, 7.41], [-0.4, 0.31, 8.11], [-0.53, 10.58, 8.2], [-2.5, 9.5, 7.06], [-3.59, 12.93, 9.58], [-3.25, 10.33, 9.36], [-6.09, 7.01, 9.57], [-3.5, 2.68, 9.6], [-2.35, 9.53, 11.66], [-4.85, 3.47, 11.64], [-4.82, 13.83, 11.7], [-4.9, 6.05, 11.73], [1.26, 9.5, 13.78], [-6.08, 6.93, 13.82], [-3.61, 10.4, 13.82], [-8.51, 6.1, 13.86], [-4.84, 6.1, 15.91], [-9.75, 6.93, 15.94], [0.06, 10.4, 15.94], [-2.41, 9.5, 15.98], [-3.62, 12.97, 18.03], [-3.61, 10.4, 18.07], [-6.08, 6.93, 18.07], [-3.63, 2.63, 18.11], [-2.32, 9.55, 20.13], [0.12, 10.33, 20.28], [-9.72, 6.96, 20.19], [-4.81, 5.97, 20.19], [1.16, 9.39, 22.44], [-5.96, 6.76, 22.3], [-3.56, 10.39, 22.28], [-8.41, 6.08, 22.26], [-5.06, 6.17, 24.59], [-2.63, 6.97, 24.57], [-5.0, 3.6, 24.55], [-2.53, 9.57, 24.52], [-5.05, 6.09, 43.29], [-4.53, 13.56, 43.3], [-5.84, 7.15, 43.31], [-8.21, 6.22, 43.32], [-7.23, 7.23, 43.29], [-2.74, 11.87, 43.29], [0.83, 2.03, 42.59], [-5.48, 3.91, 42.58], [1.24, 8.84, 42.27], [-1.65, 3.06, 42.28], [-2.32, 1.85, 42.04], [-2.15, 4.34, 42.04], [3.32, 7.73, 41.66], [-3.38, 4.67, 41.66], [-8.18, 8.38, 40.52], [-1.34, 11.35, 40.52], [-7.41, 7.31, 40.34], [-2.6, 11.73, 40.34], [-6.03, 7.25, 40.22], [-8.05, 6.08, 40.22], [4.29, 7.16, 39.63], [-4.24, 5.39, 39.63], [-2.39, 2.04, 38.96], [-1.95, 4.34, 38.96], [1.17, 9.04, 38.86], [-1.43, 3.06, 38.86], [0.39, 10.11, 38.71], [-0.17, 2.68, 38.71], [-5.13, 6.02, 37.55], [-4.58, 13.44, 37.55], [-5.9, 7.09, 37.38], [-8.25, 6.13, 37.37], [-7.29, 7.14, 37.26], [-2.79, 11.79, 37.26], [0.69, 2.06, 36.64], [-0.48, 10.73, 36.63], [1.29, 8.88, 36.01], [-1.61, 3.12, 36.02], [-2.26, 1.89, 35.89], [-2.14, 4.4, 35.9], [3.44, 7.75, 35.72], [-3.4, 4.78, 35.72], [-8.18, 8.37, 34.57], [-1.34, 11.36, 34.56], [-7.41, 7.3, 34.39], [-2.6, 11.72, 34.38], [-6.03, 7.24, 34.27], [-8.05, 6.07, 34.26], [4.31, 7.13, 33.65], [-4.26, 5.4, 33.64], [-2.38, 2.04, 33.02], [-1.95, 4.34, 33.03], [1.17, 9.04, 32.9], [-1.43, 3.06, 32.92], [0.39, 10.11, 32.73], [-0.17, 2.68, 32.73], [-5.13, 5.99, 31.55], [-4.57, 13.41, 31.58], [-5.9, 7.06, 31.4], [-8.24, 6.11, 31.39], [-7.28, 7.12, 31.33], [-2.79, 11.76, 31.21], [0.68, 2.03, 30.68], [-0.49, 10.73, 30.62], [1.23, 8.88, 30.06], [-1.7, 3.13, 30.16], [-2.31, 1.89, 30.02], [-2.2, 4.4, 29.94], [3.42, 7.77, 29.89], [-3.45, 4.77, 29.66], [-8.12, 8.28, 28.65], [-1.25, 11.26, 28.37], [-7.36, 7.23, 28.36], [-2.52, 11.65, 28.22], [-5.97, 7.19, 28.26], [-7.98, 6.0, 28.11], [4.24, 7.19, 27.83], [-4.21, 5.51, 27.62], [-2.43, 1.99, 26.99], [-2.03, 4.32, 27.02], [1.18, 8.95, 26.67], [-1.49, 3.04, 27.15], [0.53, 10.01, 26.13], [-0.28, 2.67, 27.47], [-2.58, 9.56, 43.29], [-7.0, 10.09, 43.3], [-3.37, 10.62, 43.31], [-5.74, 9.69, 43.32], [-4.76, 10.7, 43.29], [-5.2, 8.4, 43.29], [3.29, 5.5, 42.59], [-3.02, 7.38, 42.58], [-1.23, 5.38, 42.27], [0.82, 6.53, 42.28], [0.15, 5.32, 42.04], [0.32, 7.81, 42.04], [0.86, 4.27, 41.66], [-0.91, 8.14, 41.66], [-5.71, 11.85, 40.52], [-3.81, 7.88, 40.52], [-4.94, 10.78, 40.34], [-5.07, 8.26, 40.34], [-3.56, 10.72, 40.22], [-5.58, 9.54, 40.22], [1.82, 3.69, 39.63], [-1.77, 8.85, 39.63], [0.08, 5.51, 38.96], [0.52, 7.81, 38.96], [-1.3, 5.57, 38.86], [1.03, 6.52, 38.86], [-2.08, 6.64, 38.71], [2.3, 6.15, 38.71], [-2.66, 9.49, 37.55], [-7.04, 9.97, 37.55], [-3.44, 10.55, 37.38], [-5.78, 9.6, 37.37], [-4.82, 10.61, 37.26], [-5.25, 8.32, 37.26], [3.16, 5.52, 36.64], [-2.94, 7.26, 36.63], [-1.18, 5.41, 36.01], [0.85, 6.59, 36.02], [0.2, 5.36, 35.89], [0.33, 7.87, 35.9], [0.97, 4.28, 35.72], [-0.93, 8.24, 35.72], [-5.72, 11.84, 34.57], [-3.8, 7.89, 34.56], [-4.94, 10.77, 34.39], [-5.07, 8.26, 34.38], [-3.56, 10.71, 34.27], [-5.59, 9.54, 34.26], [1.84, 3.66, 33.65], [-1.79, 8.87, 33.64], [0.08, 5.51, 33.02], [0.52, 7.81, 33.03], [-1.3, 5.57, 32.9], [1.04, 6.52, 32.92], [-2.08, 6.64, 32.73], [2.3, 6.15, 32.73], [-2.65, 9.46, 31.55], [-7.04, 9.95, 31.58], [-3.43, 10.53, 31.38], [-5.78, 9.58, 31.41], [-4.82, 10.59, 31.32], [-5.25, 8.29, 31.28], [3.14, 5.51, 30.66], [-2.96, 7.26, 30.68], [-1.24, 5.42, 30.07], [0.76, 6.59, 30.23], [0.14, 5.35, 30.05], [0.28, 7.86, 29.97], [0.94, 4.3, 29.88], [-0.97, 8.23, 29.68], [-5.57, 11.81, 28.65], [-3.79, 7.86, 28.56], [-4.86, 10.73, 28.36], [-5.05, 8.24, 28.36], [-3.48, 10.63, 28.17], [-5.56, 9.52, 28.21], [1.73, 3.75, 27.82], [-1.86, 8.75, 27.64], [-0.0, 5.51, 27.13], [0.42, 7.84, 26.98], [-1.36, 5.54, 26.9], [0.93, 6.54, 27.25], [-2.12, 6.62, 26.68], [2.13, 6.21, 27.66]], "largest_force_eV_per_A": 0.054}, "notes_on_the_results": {"warnings": ["The joined cell has rearranged, moving an atom of Al in CuAlTe₂ by 1.6 Å, and another search could end elsewhere."]}, "run_times": ["structure search with the learned potential PET-MAD and D3 (240 atoms): 1,146 s on 16 vCPUs (AMD EPYC).", "r²SCAN+rVV10 potentials and edges of a bulk crystal in our DFT code, 2 runs (8 to 28 atoms): 8 to 9 s each on 16 vCPUs (AMD EPYC).", "HSE06 band edges of a bulk crystal in our DFT code (8 atoms): 17 s on 16 vCPUs (AMD EPYC).", "HSE06 band edges of a bulk crystal in our DFT code (28 atoms): 10 s on 60 vCPUs (AMD EPYC).", "r²SCAN+rVV10 relaxation of a slab in our DFT code, 3 runs (72 to 240 atoms): 64 to 1,207 s each on 16 vCPUs (AMD EPYC).", "r²SCAN+rVV10 single point of a slab in our DFT code, 3 runs (72 to 240 atoms): 56 to 437 s each on 16 vCPUs (AMD EPYC)."]}